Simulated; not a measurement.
{"formula": "Cs2MnTiSe4", "space_group": "Fddd", "property": "Bader charges", "method": {"name": "r²SCAN+rVV10, with Bader's analysis of the density", "program": "our DFT code", "known_error": "In our tests on over 100 crystals, our DFT code's and VASP's mean charges of an element differed by 0.01 e in the median, and by about 0.3 e at most, in perchlorates, where our DFT code's match a calculation with all the electrons."}, "notes": ["A Bader charge is not an oxidation state: in a salt it's usually smaller, and in an alloy it also counts how the atoms share the space.", "Our own script averages the atoms' charges, and gives any maximum of the density on a bond between two like atoms of a non-metal or metalloid to those atoms.", "The remaining notes are on the crystal's structure and ground state.", "Without a U, the gap in r²SCAN+rVV10 of a compound with moments on an open d shell can be several times too narrow.", "r²SCAN+rVV10 can choose the wrong magnetic order, or give one to a crystal that really has none."], "structure": {"origin_choice": 2, "cell": {"a": 6.081, "b": 14.153, "c": 25.186}, "sites": [["Cs", "16g", 0.125, 0.125, 0.3017], ["Mn", "8a", 0.125, 0.125, 0.125], ["Ti", "8b", 0.125, 0.125, 0.625], ["Se", "32h", 0.1117, 0.278, 0.8218]], "relaxed_in": "r²SCAN+rVV10", "starting_structure": "a guess, made by putting other elements into another crystal's structure, and relaxing or resizing it with learned potentials"}, "values": {"mean_charges_e": {"Cs": 0.82, "Mn": 1.04, "Ti": 1.65, "Se": -1.08}, "mean_basin_volumes_Å3": {"Cs": 40.0, "Mn": 14.7, "Ti": 10.9, "Se": 41.3}}, "ground_state": {"method": "r²SCAN+rVV10", "program": "our DFT code", "energy_above_hull_meV_per_atom": 5, "magnetic_order": "antiferromagnetic"}, "run_times": {"this_property": ["Our DFT code, r²SCAN+rVV10 single point with Bader charges (16 atoms, 80 k-points, spin-polarised): 84 s on 16 vCPUs (Intel Xeon)."]}}